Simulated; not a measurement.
{"formula": "Sr2Cu3Ga", "space_group": "Fmmm", "property": "Bader charges", "method": {"name": "r²SCAN, with Bader's analysis of the density", "program": "our DFT code", "known_error": "In our tests on over 100 crystals, our DFT code's and VASP's mean charges of an element differed by 0.01 e in the median, and by about 0.3 e at most, in perchlorates, where our DFT code's match a calculation with all the electrons."}, "notes": ["A Bader charge is not an oxidation state: in a salt it's usually smaller, and in an alloy it also counts how the atoms share the space.", "Our own script averages the atoms' charges, and gives any maximum of the density on a bond between two like atoms of a non-metal or metalloid to those atoms.", "Electrons between the atoms, as in an electride, count as an atom's unless the density has a maximum there."], "structure": {"cell": {"a": 8.932, "b": 8.432, "c": 14.768}, "sites": [["Sr", "8f", 0.25, 0.25, 0.25], ["Sr", "8g", 0.2436, 0, 0], ["Cu", "8i", 0, 0, 0.1669], ["Cu", "16m", 0, 0.2505, 0.4174], ["Ga", "8i", 0, 0, 0.3349]], "relaxed_in": "r²SCAN", "starting_structure": "a guess, made by putting other elements into a known structure and scaling its cell"}, "values": {"mean_charges_e": {"Sr": 1.36, "Cu": -0.68, "Ga": -0.68}, "mean_basin_volumes_Å3": {"Sr": 20.3, "Cu": 23.7, "Ga": 27.3}}, "ground_state": {"method": "r²SCAN", "program": "our DFT code", "energy_above_hull_meV_per_atom": 67, "magnetic_order": "none"}, "run_times": {"this_property": ["Our DFT code, r²SCAN single point with Bader charges (12 atoms, 360 k-points): 23 s on 16 vCPUs (AMD EPYC)."]}}